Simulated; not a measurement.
{"material": "I-42d AgInS₂(101) on Fm-3m PbSe(100)", "family": "junctions of semiconductors and insulators", "design": {"substrate": "PbSe", "film": "AgInS2", "fit": 1}, "method": "One abrupt interface between two stoichiometric slabs in vacuum, at 0 K, with the film strained to the substrate. Indices are on the axes of each space group's standard setting. Each crystal was relaxed beforehand in r²SCAN+rVV10 in VASP. The learned potential PET-MAD ranked its faces and endings, and with D3 chose the arrangement, and but for magnetic metals and some other magnets set the film's thinning and inner displacements and each slab's far face, which DFT holds as they are. r²SCAN+rVV10 in our DFT code (PAW, 480 eV, dipole correction) relaxed up to 6 Å on each side of the interface, and the same atoms of each slab alone, for up to three pairs of endings. The values are those of the pair with the highest work of separation less the cost of its two cuts, which is the potential's less what the bare slabs gain in DFT. Band edges are those of the unstrained bulk crystals in HSE06, plus any spin–orbit shift, lined up by the atoms' potentials in each slab's middle, and followed to the interface along any field there. The spin–orbit shifts of PbSe are HSE06's own, on that build. They're how far the whole zone's edges move, against the mean potential, when the coupling is turned on. The spin–orbit shifts of AgInS₂ are from r²SCAN in VASP. For AgInS₂, VASP's first run ended with a residual of over 0.02 in its density, so the shifts are a second's, which left the kinetic energy's density unmixed.", "check_against_measurements": {"summary": "The valence offsets were compared with published measurements on 103 pairs, whatever face was measured, and the conduction offsets on 40, many of them derived from measured gaps. They were 0.91 and 0.93 eV off (root mean square). Half of the valence offsets were within 0.38 eV, but 19 missed by over 1 eV, and the worst by 3.9 eV. Sorted afterwards, those with a face that is said to be made neutral by a partly filled plane, or with a warning of a field, did no better than predicting no change, and those with a gap of over 6 eV were about 1.2 eV off. The work and the dipole are unchecked. About a fifth of the library was added after this comparison: most of its magnets, ordered alloys and semimetals, every crystal of over 24 atoms, and those with Pr, Nd or a noble gas.", "properties": {"valence offset": {"bar": "missed, with a mean error in a change of 0.92 eV, against a bar of 0.35 and 1.76 for predicting no change", "least_change_taken_as_resolved": "0.95 eV"}, "conduction offset": {"bar": "missed, with a mean error in a change of 0.70 eV, against a bar of 0.35 and 1.42 for predicting no change", "least_change_taken_as_resolved": "0.95 eV"}}}, "known_limit": "Our DFT code often warns that a k-mesh, which is shifted off Γ, lacks the crystal's symmetry. For 107 bulk crystals with that warning, the HSE06 gaps were within 0.1 eV of VASP's. Its effect on the slabs is untested.", "warnings": ["Nothing tests how far the two crystals would react in time, or whether this interface could be grown. Other faces, endings or oxygen contents can give very different values."], "caution": "Some of these results are doubtful; see the notes after them.", "substrate": {"formula": "PbSe", "space_group": "Fm-3m", "lattice_lengths_A": [6.145, 6.145, 6.145], "face": "(100)", "cells_in_the_ending": 1, "outer_planes_before_relaxing": "PbSe, PbSe at 3.1 Å", "on_the_relaxed_bare_face": "each element's outermost atom lies at a depth of 0.0 Å for Se and 0.1 Å for Pb", "hse06_gap_eV": 0.15, "r2scan_rvv10_gap_without_spin_orbit_coupling_eV": 0.57, "spin_orbit_coupling_included": true, "bare_ionisation_energy_eV": 4.52, "bare_electron_affinity_eV": 4.36}, "film": {"formula": "AgInS2", "space_group": "I-42d", "lattice_lengths_A": [5.877, 5.877, 11.228], "face": "(101)", "cells_in_the_ending": 1, "outer_planes_before_relaxing": "S, In at 0.6 Å, S at 1.2 Å, In at 1.9 Å", "on_the_relaxed_bare_face": "each element's outermost atom lies at a depth of 0.0 Å for S, 1.2 Å for In and 3.1 Å for Ag", "note": "The lattice lengths are the unstrained crystal's, and the bare levels the strained film's.", "hse06_gap_eV": 1.46, "r2scan_rvv10_gap_without_spin_orbit_coupling_eV": 0.78, "spin_orbit_coupling_included": true, "bare_ionisation_energy_eV": 6.39, "bare_electron_affinity_eV": 4.93}, "fit": "2 cells of AgInS₂(101) on 4 of PbSe(100), with [010] along [001], in 75.5 Å² and 144 atoms; the film is strained by +4.6% and −3.0% in the plane and −1.4% along its normal", "values": {"valence_offset_eV": -0.48, "conduction_offset_eV": 0.82, "work_of_separation_J_per_m2": 0.47, "shortest_distance_across_A": 2.67, "interface_dipole_eV": 1.39, "alignment": "straddling (type I), with the lower conduction edge in PbSe and the higher valence edge in PbSe"}, "standard_errors": {}, "definitions": {"valence_offset_eV": "The film's valence edge less the substrate's.", "conduction_offset_eV": "The film's conduction edge less the substrate's.", "work_of_separation_J_per_m2": "The energy to part the interface into two relaxed slabs, with the film still strained.", "shortest_distance_across_A": "The shortest distance between an atom of the substrate and one of the film.", "interface_dipole_eV": "How far joining raises the film's levels against the substrate's, from where a common vacuum level puts them."}, "search": ["the learned potential PET-MAD, with D3's dispersion, relaxed 32 placings of 2 pairs of endings, and has a work of separation of 0.46 J/m² for this one", "PbSe ends, before relaxing and in one cell of its face, in PbSe, PbSe at 3.1 Å", "AgInS₂ ends, before relaxing and in one cell of its face, in S, In at 0.6 Å, S at 1.2 Å, In at 1.9 Å"], "other_endings": ["in the same DFT with AgInS₂ ending in Ag, S at 0.7 Å, Ag at 1.3 Å, S at 2.0 Å, which ranks 0.08 J/m² behind: valence offset −1.39 eV, conduction offset −0.08 eV, dipole +0.35 eV and work of separation 0.39 J/m², with a bare ionisation energy of 6.26 eV for AgInS₂ and Ag–Se nearest across (its joined cell's furthest atom, of Ag, moved 1.01 Å; less sure, for charge in r²SCAN's own bands)"], "bonding": "shortest distance across 2.67 Å (In–Se, the film's atom first); contacts within 1.17 times their covalent radii and 0.7 Å of both atoms' shortest: In–Se 2.6 per nm² at 2.67–2.68 Å, S–Pb 1.3 per nm² at 2.86 Å", "structure": {"cell_A": [[4.345, 4.345, 0.0], [-8.69, 8.69, 0.0], [0.0, 0.0, 61.44]], "symbols": "Pb Se Pb Se Pb Se Pb Se Pb Se Pb Se Pb Se Pb Se Pb Se Pb Se Pb Se Pb Se Pb Se Pb Se Pb Se Pb Se Pb Se Pb Se Pb Se Pb Se Pb Se Pb Se Pb Se Pb Se Pb Se Pb Se Pb Se Pb Se Pb Se Pb Se Pb Se Pb Se Ag S Ag S In S In S Ag S Ag S In S In S Ag S Ag S In S In S Ag S Ag S In S In S Ag S Ag S In S In S Ag S Ag S In S In S Ag S Ag S In S In S Ag S Ag S In S In S Ag S Ag S In S In S Ag S Ag S In S In S", "substrate_atoms": 64, "positions_from_the_learned_potential_A": [[-2.18, 6.52, 6.53], [-0.0, 8.68, 6.51], [-0.0, 8.69, 9.41], [-2.18, 6.51, 9.41], [-2.17, 6.52, 12.61], [-4.35, 4.35, 12.61], [-4.35, 4.35, 15.69], [-2.17, 6.52, 15.69], [-2.17, 6.52, 18.76], [-4.35, 4.35, 18.76], [-4.35, 4.35, 21.83], [-2.17, 6.52, 21.83], [-2.2, 6.45, 24.94], [-0.03, 8.63, 25.0], [-4.29, 4.57, 28.13], [-2.2, 6.45, 27.76], [-2.18, 10.86, 6.53], [-4.35, 8.68, 6.51], [-4.35, 8.69, 9.41], [-2.18, 10.86, 9.41], [-6.52, 6.52, 12.61], [-4.35, 8.69, 12.61], [-4.35, 8.69, 15.69], [-6.52, 6.52, 15.69], [-6.52, 6.52, 18.76], [-4.35, 8.69, 18.76], [-4.35, 8.69, 21.83], [-6.52, 6.52, 21.83], [-6.53, 6.61, 24.76], [-4.42, 8.62, 24.9], [-3.68, 8.93, 27.86], [-5.75, 7.51, 29.11], [2.17, 2.17, 6.53], [-4.35, 13.03, 6.51], [4.34, 4.34, 9.41], [2.17, 2.17, 9.41], [2.17, 2.17, 12.61], [0.0, 0.0, 12.61], [0.0, 0.0, 15.69], [2.17, 2.17, 15.69], [2.17, 2.17, 18.76], [0.0, 0.0, 18.76], [0.0, 0.0, 21.83], [2.17, 2.17, 21.83], [-6.49, 10.89, 24.97], [-8.64, 8.68, 24.91], [-8.16, 8.96, 28.4], [2.31, 2.38, 27.78], [2.17, 6.52, 6.53], [-0.0, 4.34, 6.51], [-0.0, 4.34, 9.41], [2.17, 6.51, 9.41], [-2.17, 2.17, 12.61], [0.0, 4.35, 12.61], [0.0, 4.35, 15.69], [-2.17, 2.17, 15.69], [-2.17, 2.17, 18.76], [0.0, 4.35, 18.76], [0.0, 4.35, 21.83], [-2.17, 2.17, 21.83], [2.12, 6.5, 24.87], [-0.03, 4.31, 24.94], [0.01, 4.14, 27.99], [1.72, 6.51, 28.2], [-0.1, 0.1, 54.33], [-0.01, 6.88, 54.93], [-0.21, 4.82, 53.55], [2.2, 3.99, 53.24], [0.36, 8.04, 52.83], [-1.62, 3.45, 52.07], [3.11, 5.43, 51.41], [-7.53, 9.59, 50.83], [-0.79, 4.95, 50.17], [1.67, 4.82, 49.51], [1.82, 2.36, 48.85], [-2.24, 4.27, 48.18], [2.3, 6.23, 47.57], [0.32, 1.58, 46.94], [-1.55, 5.73, 46.3], [0.84, 5.54, 45.69], [1.08, 3.08, 45.03], [-2.97, 5.12, 44.37], [1.52, 7.01, 43.71], [-0.38, 2.4, 43.05], [4.17, 4.36, 42.44], [0.02, 6.23, 41.81], [0.32, 3.86, 41.17], [2.71, 3.67, 40.56], [0.77, 7.73, 39.9], [-1.11, 3.25, 39.24], [3.38, 5.14, 38.58], [-0.68, 7.05, 37.91], [-0.48, 4.66, 37.3], [1.89, 4.36, 36.67], [-6.5, 10.68, 36.03], [-1.94, 4.0, 35.38], [2.55, 5.85, 34.71], [0.75, 1.45, 34.1], [-1.51, 5.33, 33.21], [1.08, 5.28, 32.67], [1.56, 2.88, 32.27], [-2.95, 4.76, 31.2], [1.94, 6.73, 30.87], [0.03, 2.2, 30.47], [-2.27, 6.62, 54.33], [-6.53, 9.06, 54.93], [-6.73, 6.99, 53.55], [-4.31, 6.16, 53.24], [-6.16, 10.21, 52.83], [-3.8, 9.96, 52.07], [-3.4, 7.6, 51.41], [-1.02, 7.42, 50.83], [-2.96, 11.47, 50.17], [-4.84, 6.99, 49.51], [-0.35, 8.87, 48.85], [-4.42, 10.79, 48.18], [-4.22, 8.4, 47.57], [-1.85, 8.09, 46.94], [-3.72, 12.24, 46.3], [-5.68, 7.71, 45.69], [-1.09, 9.6, 45.03], [-5.15, 11.64, 44.37], [-5.0, 9.18, 43.71], [-2.55, 8.92, 43.05], [-2.35, 6.53, 42.44], [-6.5, 8.4, 41.81], [-1.85, 10.37, 41.17], [-3.81, 5.84, 40.56], [-5.74, 9.9, 39.9], [-3.28, 9.77, 39.24], [-3.13, 7.31, 38.58], [-7.2, 9.22, 37.91], [-2.66, 11.18, 37.3], [-4.63, 6.53, 36.67], [0.02, 8.51, 36.03], [-4.12, 10.5, 35.42], [-3.69, 8.05, 34.86], [-1.32, 7.78, 34.1], [-3.69, 12.04, 33.41], [-5.45, 7.31, 33.1], [-0.87, 9.35, 32.24], [-4.89, 11.17, 31.38], [-4.69, 8.7, 31.26], [-2.36, 8.4, 30.55]], "relaxed_positions_A": [[-2.18, 6.52, 6.53], [-0.0, 8.68, 6.51], [-0.0, 8.69, 9.41], [-2.18, 6.51, 9.41], [-2.17, 6.52, 12.61], [-4.35, 4.35, 12.61], [-4.35, 4.35, 15.69], [-2.17, 6.52, 15.69], [-2.17, 6.52, 18.76], [-4.35, 4.35, 18.76], [-4.35, 4.35, 21.83], [-2.17, 6.52, 21.83], [-2.18, 6.46, 24.94], [-0.06, 8.65, 25.0], [-4.32, 4.55, 28.12], [-2.22, 6.45, 27.77], [-2.18, 10.86, 6.53], [-4.35, 8.68, 6.51], [-4.35, 8.69, 9.41], [-2.18, 10.86, 9.41], [-6.52, 6.52, 12.61], [-4.35, 8.69, 12.61], [-4.35, 8.69, 15.69], [-6.52, 6.52, 15.69], [-6.52, 6.52, 18.76], [-4.35, 8.69, 18.76], [-4.35, 8.69, 21.83], [-6.52, 6.52, 21.83], [-6.52, 6.59, 24.76], [-4.4, 8.63, 24.89], [-3.69, 8.92, 27.82], [-5.77, 7.52, 29.09], [2.17, 2.17, 6.53], [-4.35, 13.03, 6.51], [4.34, 4.34, 9.41], [2.17, 2.17, 9.41], [2.17, 2.17, 12.61], [0.0, 0.0, 12.61], [0.0, 0.0, 15.69], [2.17, 2.17, 15.69], [2.17, 2.17, 18.76], [0.0, 0.0, 18.76], [0.0, 0.0, 21.83], [2.17, 2.17, 21.83], [-6.47, 10.9, 24.97], [-8.66, 8.71, 24.94], [-8.2, 8.98, 28.37], [2.3, 2.39, 27.8], [2.17, 6.52, 6.53], [-0.0, 4.34, 6.51], [-0.0, 4.34, 9.41], [2.17, 6.51, 9.41], [-2.17, 2.17, 12.61], [0.0, 4.35, 12.61], [0.0, 4.35, 15.69], [-2.17, 2.17, 15.69], [-2.17, 2.17, 18.76], [0.0, 4.35, 18.76], [0.0, 4.35, 21.83], [-2.17, 2.17, 21.83], [2.16, 6.49, 24.84], [-0.05, 4.28, 24.95], [0.0, 4.14, 27.98], [1.72, 6.51, 28.2], [-0.08, 0.12, 54.33], [0.0, 6.9, 54.93], [-0.2, 4.83, 53.55], [2.22, 4.0, 53.23], [0.37, 8.06, 52.83], [-1.61, 3.46, 52.06], [3.13, 5.45, 51.4], [-7.52, 9.61, 50.83], [-0.78, 4.96, 50.16], [1.69, 4.83, 49.5], [1.83, 2.37, 48.84], [-2.23, 4.29, 48.17], [2.31, 6.24, 47.57], [0.34, 1.59, 46.93], [-1.54, 5.74, 46.3], [0.85, 5.56, 45.68], [1.09, 3.1, 45.02], [-2.96, 5.14, 44.37], [1.53, 7.02, 43.71], [-0.36, 2.42, 43.04], [4.18, 4.37, 42.43], [0.03, 6.24, 41.8], [0.33, 3.87, 41.16], [2.72, 3.69, 40.55], [0.79, 7.74, 39.89], [-1.09, 3.27, 39.23], [3.4, 5.15, 38.57], [-0.67, 7.07, 37.91], [-0.47, 4.68, 37.3], [1.9, 4.37, 36.67], [-6.49, 10.69, 36.03], [-1.92, 4.01, 35.38], [2.57, 5.86, 34.68], [0.77, 1.46, 34.1], [-1.51, 5.35, 33.21], [1.08, 5.27, 32.67], [1.56, 2.88, 32.24], [-2.94, 4.76, 31.2], [1.93, 6.72, 30.86], [0.01, 2.16, 30.47], [-2.26, 6.64, 54.33], [-6.51, 9.07, 54.93], [-6.72, 7.01, 53.55], [-4.3, 6.17, 53.23], [-6.15, 10.23, 52.83], [-3.78, 9.98, 52.06], [-3.39, 7.62, 51.4], [-1.0, 7.43, 50.83], [-2.95, 11.48, 50.16], [-4.83, 7.01, 49.5], [-0.34, 8.89, 48.84], [-4.4, 10.8, 48.17], [-4.21, 8.41, 47.57], [-1.84, 8.11, 46.93], [-3.71, 12.26, 46.3], [-5.66, 7.73, 45.68], [-1.08, 9.61, 45.02], [-5.13, 11.65, 44.37], [-4.99, 9.19, 43.71], [-2.53, 8.93, 43.04], [-2.34, 6.55, 42.43], [-6.49, 8.41, 41.8], [-1.84, 10.39, 41.16], [-3.8, 5.86, 40.55], [-5.73, 9.92, 39.89], [-3.27, 9.79, 39.23], [-3.12, 7.32, 38.57], [-7.18, 9.24, 37.91], [-2.64, 11.2, 37.3], [-4.62, 6.55, 36.67], [0.03, 8.52, 36.03], [-4.1, 10.52, 35.42], [-3.68, 8.06, 34.83], [-1.3, 7.8, 34.1], [-3.64, 12.03, 33.38], [-5.43, 7.33, 33.09], [-0.85, 9.37, 32.22], [-4.88, 11.19, 31.36], [-4.68, 8.72, 31.21], [-2.34, 8.39, 30.55]], "largest_force_eV_per_A": 0.038}, "notes_on_the_results": {"warnings": ["Spin–orbit coupling may close or invert PbSe's gap, so its edges may be out by a few tenths of an eV.", "The joined cell has rearranged, moving an atom of Se in PbSe by 1.7 Å, and another search could end elsewhere.", "The comparison with measurements had no search of the whole zone, and took every spin–orbit shift from r²SCAN, so it doesn't test how the edges of PbSe are found here."]}, "run_times": ["structure search with the learned potential PET-MAD and D3 (144 atoms): 238 s on 16 vCPUs (Intel Xeon).", "r²SCAN+rVV10 potentials and edges of a bulk crystal in our DFT code, 2 runs (2 to 8 atoms): 4 to 7 s each on 16 vCPUs (AMD EPYC).", "HSE06 band edges of a bulk crystal in our DFT code, 2 runs (2 to 8 atoms): 6 to 20 s each on 16 vCPUs (AMD EPYC).", "r²SCAN+rVV10 relaxation of a slab in our DFT code, 5 runs (64 to 144 atoms): 58 to 569 s each on 16 vCPUs (AMD EPYC).", "r²SCAN+rVV10 single point of a slab in our DFT code, 5 runs (64 to 144 atoms): 26 to 354 s each on 16 vCPUs (AMD EPYC, Intel Xeon).", "HSE06 band edges of PbSe, at listed points and over the zone, in our DFT code (2 atoms): 9 s on 16 vCPUs (Intel Xeon).", "HSE06 band edges of PbSe over the zone, without and with spin–orbit coupling, each started from r²SCAN, in our DFT code (2 atoms): 41 s on 16 vCPUs (Intel Xeon).", "HSE06 band edges of AgInS₂, at listed points and over the zone, in our DFT code (8 atoms): 19 s on 16 vCPUs (AMD EPYC)."]}